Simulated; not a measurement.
{"subject": "Segregation of Mg to the Σ3 (111)[1-10] symmetric tilt boundary of W (bcc)", "series": ["Guests at the Σ3 (111)[1-10] symmetric tilt boundary of W (bcc), in which the guest changes", "Mg at the grain boundaries of W (bcc), in which the boundary changes", "Mg at the Σ3 (111)[1-10] symmetric tilt boundary of bcc metals, in which the host changes"], "method": "Plane-wave PAW r²SCAN, at a cutoff of 330 eV, with no spin–orbit coupling, zero-point energy or entropy. The periodic cell has 120 sites and one guest for every 0.70 nm² of the boundary, 9.0 Å from its images. Its size is fixed, and its second boundary, whose atoms are held, is 14.1 Å away. The learned potential PET-MAD proposed forms at the boundary from 16 starts. r²SCAN relaxed 6 of those forms, mostly the likeliest to be lowest. The perfect crystal, in a cell of 128 sites, was searched likewise. The starts had the guest both on sites and in holes, and an atom that it replaces goes to the perfect crystal. A guest beside a vacancy wasn't tried, and a large one may lie lower there. Relaxations ran to 0.015 eV/Å, looser than the program's default, on 6 k-points with a Gaussian smearing of 0.25 eV. Each energy is a single point on 30 k-points, at a smearing of 0.15 eV, with a search for lower electronic states, extrapolated to no smearing. In those the program solves a few k-points and interpolates to the rest, which isn't its default, and the search's trials take a coarser mesh. The other cells' meshes are about as dense. The other methods are such single points on r²SCAN's lowest structures, scaled to their own volume of W: PBEsol (330 eV, lengths × 0.9952) and RPBE (330 eV, lengths × 1.0091). Neighbours are an element's atoms up to 1.25 times as far as its nearest. A segregation energy is a form's energy less that of the guest's lowest form in the perfect crystal, so a negative one means that the boundary binds it. Whether the guest would dissolve or precipitate isn't tested.", "known_errors": "In our tests on 14 cases in metals, twice the area moved the lowest segregation energy by 0.04 eV on average (6% of the mean size, and at most 0.20 eV), and the change in the work of separation by 0.05 eV on average (5% of the mean size, and at most 0.39 eV). Harder searches on other potentials found a form over 0.05 eV lower, in the bulk or at the boundary, in none of 40 random cases, and on the faces in 1 of 40.", "lab_check": "This sort missed its lab check, of segregation energies in metals. Differences between guests' enthalpies in one metal were off by 0.43 eV, or 139% of their measured size. The median of three of our higher-energy boundaries stood for a polycrystal. Ours is the lowest site's energy at 0 K, while a measurement is made hot, and averages over many sites.", "clean_boundary": {"method": "r²SCAN", "crystal": "bcc", "sigma": 3, "disorientation_deg": 60.0, "energy_J_m2": 2.584, "excess_volume_A": 0.36, "work_of_separation_J_m2": 5.09, "roomiest_hole_radius_A": 2.16, "roomiest_hole_radius_in_the_bulk_A": 1.77, "repeat_in_coincidence_cells": 1, "found_by": "A search of 3,312 trials on interatomic potentials, ranked by the learned PET-MAD, varied the grains' slide, the boundary's number of atoms and its repeat, at the crystal's composition. r²SCAN relaxed the lowest candidates, and this is the lowest of those that ended soundly, or the simplest that ties with it. Another form lies within 3% of its energy."}, "in_the_perfect_crystal": [{"form": "in place of W", "r²SCAN": {"site_without_the_guest": {"neighbours": "14 W at a mean 2.92 Å", "Voronoi_volume_A3": 15.9}, "guest_to_neighbours_A": {"W": [2.78, 2.78, 2.78, 2.78, 2.78, 2.78, 2.78, 2.78, 3.14, 3.14, 3.14, 3.14, 3.14, 3.14]}, "guest_Voronoi_volume_A3": 16.3, "largest_move_of_the_host_A": 0.04, "guest_Bader_charge_e": 1.59}}], "at_the_boundary": [{"form": "in place of W, on the plane (the roomiest site)", "such_places_per_nm2": 5.75, "r²SCAN": {"site_without_the_guest": {"neighbours": "14 W at a mean 3.05 Å", "Voronoi_volume_A3": 19.1}, "guest_to_neighbours_A": {"W": [2.9, 2.9, 2.93, 2.93, 2.93, 2.93, 2.93, 2.93, 3.25, 3.25, 3.25, 3.25, 3.25, 3.25]}, "guest_Voronoi_volume_A3": 19.5, "largest_move_of_the_host_A": 0.07, "guest_Bader_charge_e": 1.58, "segregation_energy_eV": -0.77}}, {"form": "in place of W, 2.0 Å from the plane", "such_places_per_nm2": 11.5, "r²SCAN": {"site_without_the_guest": {"neighbours": "13 W at a mean 2.96 Å", "Voronoi_volume_A3": 17.4}, "guest_off_that_site_A": 0.31, "guest_to_neighbours_A": {"W": [2.72, 2.72, 2.72, 2.87, 2.87, 2.87, 3.07, 3.08, 3.09, 3.09, 3.35, 3.35, 3.35]}, "guest_Voronoi_volume_A3": 18.3, "largest_move_of_the_host_A": 0.1, "guest_Bader_charge_e": 1.58, "segregation_energy_eV": -0.49}}, {"form": "in place of W, 1.2 Å from the plane (the tightest site)", "such_places_per_nm2": 11.5, "r²SCAN": {"site_without_the_guest": {"neighbours": "11 W at a mean 2.82 Å", "Voronoi_volume_A3": 16.0}, "guest_to_neighbours_A": {"W": [2.49, 2.58, 2.71, 2.71, 2.71, 2.96, 2.96, 2.96, 2.99, 2.99, 2.99]}, "guest_Voronoi_volume_A3": 16.2, "largest_move_of_the_host_A": 0.08, "guest_Bader_charge_e": 1.54, "segregation_energy_eV": 0.15}}, {"form": "in place of W, 2.9 Å from the plane", "such_places_per_nm2": 11.5, "r²SCAN": {"site_without_the_guest": {"neighbours": "14 W at a mean 2.92 Å", "Voronoi_volume_A3": 16.1}, "guest_to_neighbours_A": {"W": [2.79, 2.79, 2.79, 2.81, 2.81, 2.81, 2.81, 2.87, 3.02, 3.02, 3.02, 3.17, 3.17, 3.17]}, "guest_Voronoi_volume_A3": 16.4, "largest_move_of_the_host_A": 0.07, "guest_Bader_charge_e": 1.59, "segregation_energy_eV": 0.21}}, {"form": "interstitial, on the plane", "such_places_per_nm2": 5.75, "r²SCAN": {"nearest_site_of_the_clean_cell_A": 2.0, "guest_to_neighbours_A": {"W": [2.35, 2.35, 2.68, 2.68, 2.68, 2.88, 2.88, 2.88, 2.88, 2.88, 2.88]}, "guest_Voronoi_volume_A3": 14.3, "largest_move_of_the_host_A": 0.36, "guest_Bader_charge_e": 1.52, "segregation_energy_eV": 0.45}}, {"form": "near a site of W, whose atom it has pushed into a hole, 2.6 Å from the plane", "such_places_per_nm2": 11.5, "r²SCAN": {"site_without_the_guest": {"neighbours": "13 W at a mean 2.96 Å", "Voronoi_volume_A3": 17.4}, "guest_off_that_site_A": 0.62, "guest_to_neighbours_A": {"W": [2.32, 2.39, 2.66, 2.66, 2.66, 2.88, 2.88, 2.88]}, "guest_Voronoi_volume_A3": 14.4, "largest_move_of_the_host_but_for_the_pushed_atom_A": 0.26, "guest_Bader_charge_e": 1.53, "segregation_energy_eV": 0.95}}], "lowest_form": {"segregation_energy_eV": {"r²SCAN": -0.77, "PBEsol": -0.64, "RPBE": -0.67}, "agreement": "The methods agree on the sign. In r²SCAN, PBEsol and RPBE the boundary binds the guest. They span 0.13 eV, or 17% of the largest."}, "cohesion": {"method": "The cell is parted at the weakest cut that was found for the clean boundary (others may be as weak) by 13 Å of vacuum, with a dipole correction, and relaxed. The change in the work of separation is the guest's energy on the faces less that in its lowest form at the boundary (Rice and Wang's measure), so a positive one strengthens it and a negative one embrittles it. This is ideal brittle parting, with no plasticity, and it matters only as far as the guest gathers there. r²SCAN relaxed 3 of the potential's forms on the faces.", "lab_check": "This sort passed its lab check, of the sign of a guest's effect on cohesion in metals. Most of those measurements are loose, and the size of the change is unchecked.", "with_the_guest_in_its_lowest_form_on_or_just_under_either_face": {"form": "in place of W, 0.5 Å beyond the outermost plane of a face", "r²SCAN": {"site_without_the_guest": {"neighbours": "7 W at a mean 2.77 Å"}, "guest_off_that_site_A": 0.45, "guest_to_neighbours_A": {"W": [2.88, 2.92, 2.92, 2.92, 3.18, 3.18, 3.18]}, "largest_move_of_the_host_A": 0.12, "guest_Bader_charge_e": 1.42, "change_in_work_function_eV": -0.2, "segregation_energy_eV": -2.35}, "change_in_work_of_separation_eV_per_guest": {"r²SCAN": -1.58, "PBEsol": -1.66, "RPBE": -1.44}, "at_this_coverage": {"r²SCAN": {"J_m2": -0.36, "percent_of_the_clean_work": -7.1}}, "agreement": "The methods agree on the sign. In r²SCAN, PBEsol and RPBE it lowers the work of separation of the boundary. They span 0.22 eV, or 13% of the largest."}, "with_the_guest_left_where_that_cut_finds_it": "the same form"}, "structure": {"about": "The lowest form at the boundary, relaxed in r²SCAN, in Å, from the guest outwards. The boundary is normal to z.", "cell": [[8.963, 0.0, 0.0], [4.482, 7.762, 0.0], [0.0, 0.0, 28.16]], "atoms": "Mg 0.00 0.00 0.00; W 0.00 0.00 2.90; W 0.00 0.00 -2.90; W 0.00 -2.65 -1.26; W 0.00 -2.65 1.26; W 2.29 1.33 1.26; W -2.29 1.33 -1.26; W -2.30 1.33 1.26; W 2.30 1.33 -1.26; W -2.23 -1.29 -1.98; W 2.23 -1.29 1.98; W 0.00 2.58 1.98; W 2.23 -1.29 -1.98; W -2.23 -1.29 1.98; W 0.00 2.58 -1.98; W -2.26 -3.87 0.00; W -4.48 -0.02 0.00; W 0.00 -2.59 -3.87; W 0.00 -2.59 3.87; W 2.25 1.30 3.87; W -2.25 1.30 -3.87; W -2.25 1.30 3.87; W 2.25 1.30 -3.87; W -4.48 -2.59 -1.24; W -4.48 -2.59 1.24; W -2.25 -3.87 -2.92; W -4.48 -0.01 -2.92; W -2.26 -3.87 2.91; W -4.48 -0.02 2.91; W -2.24 -1.29 -4.75; W 2.24 -1.29 4.75; W 2.24 -1.29 -4.75; W -2.24 -1.29 4.75; W 0.00 2.59 4.75; W 0.00 2.59 -4.75; W 4.48 2.59 2.01; W 4.48 2.59 -2.01; W 0.00 0.00 5.66; W 0.00 0.00 -5.66; W -4.48 -2.58 -3.85; W -4.48 -2.59 3.85; W 4.48 2.59 4.75; W 4.48 2.59 -4.75; W 0.00 -2.59 -6.59; W 0.00 -2.59 6.59; W 2.24 1.30 6.59; W -2.24 1.30 -6.59; W -2.24 1.30 6.59; W 2.24 1.30 -6.59; W -2.24 -3.88 -5.66; W -2.24 -3.88 5.66; W 4.48 0.00 5.66; W 4.48 0.00 -5.66; W -6.70 -3.87 0.00; W 2.24 -1.29 -7.50; W -2.24 -1.29 -7.50; W 2.24 -1.29 7.50; W -2.24 -1.29 7.50; W 0.00 2.59 7.50; W 0.00 2.59 -7.49; W -6.71 -3.87 -2.92; W -6.71 -3.87 2.92; W -4.48 -2.58 -6.58; W -4.48 -2.59 6.58; W 0.00 0.00 8.42; W 0.00 0.00 -8.42; W 4.48 2.59 7.49; W 4.48 2.59 -7.49; W 2.24 -3.88 -8.42; W -2.24 -3.88 -8.42; W -2.24 -3.88 8.42; W 2.24 -3.88 8.42; W 4.48 0.00 8.42; W 4.48 0.00 -8.42; W -6.72 -3.88 -5.66; W -6.72 -3.88 5.66; W 0.00 -2.59 -9.33; W 0.00 -2.59 9.33; W 2.24 1.30 9.33; W -2.24 1.30 -9.33; W 2.24 1.30 -9.33; W -2.24 1.30 9.33; W 2.24 -1.29 10.22; W 2.24 -1.29 -10.22; W -2.24 -1.29 -10.22; W -2.24 -1.29 10.22; W 0.00 2.59 10.22; W 0.00 2.59 -10.22; W -4.48 -2.58 -9.33; W -4.48 -2.58 9.33; W 0.00 0.00 11.18; W 0.00 0.00 -11.18; W 4.48 2.59 10.22; W 4.48 2.59 -10.22; W 2.24 -3.88 -11.18; W 2.24 -3.88 11.18; W -2.24 -3.88 11.18; W -2.24 -3.88 -11.18; W 4.48 0.00 11.18; W 4.48 0.00 -11.18; W 0.00 -2.58 -12.08; W 0.00 -2.58 12.08; W 2.24 1.30 -12.08; W 2.24 1.30 12.08; W -2.24 1.30 -12.08; W -2.24 1.30 12.08; W 2.24 -1.29 -12.84; W 2.24 -1.29 12.84; W -2.24 -1.29 -12.84; W -2.24 -1.29 12.84; W 0.00 2.59 -12.84; W 0.00 2.59 12.84; W -4.48 -2.58 -12.08; W -4.48 -2.58 12.08; W 4.48 2.59 -12.84; W 4.48 2.59 12.84; W 0.00 0.01 -14.08; W 2.24 -3.88 -14.08; W -2.24 -3.88 -14.08; W 4.48 0.01 -14.08"}, "run_times": ["relaxations with the learned potential PET-MAD, which propose the guest's sites, 3 runs (120 to 128 atoms): 84 to 116 s each on 16 vCPUs (AMD EPYC, Intel Xeon).", "r²SCAN relaxation, 18 runs (120 to 129 atoms): 111 to 1,291 s each on 8 vCPUs (AMD EPYC, AMD EPYC 9755, Intel Xeon, Intel Xeon 6975P-C).", "r²SCAN single point, with a search for lower electronic states, in the DFT code, 2 runs (120 to 128 atoms): 31 to 37 s each on one H200.", "r²SCAN single point, with a search for lower electronic states, in the DFT code, 7 runs (120 to 128 atoms): 428 to 749 s each on 16 vCPUs (AMD EPYC, AMD EPYC 9755, Intel Xeon).", "PBEsol stresses of the perfect crystal, for its lattice, in the DFT code (1 atoms): 4 s on 16 vCPUs (AMD EPYC).", "PBEsol single point, with a search for lower electronic states, in the DFT code, 3 runs (120 to 128 atoms): 179 to 626 s each on 16 vCPUs (AMD EPYC, Intel Xeon, Intel Xeon 6975P-C).", "PBEsol single point, with a search for lower electronic states, in the DFT code (128 atoms): 14 s on one H200.", "RPBE stresses of the perfect crystal, for its lattice, in the DFT code (1 atoms): 5 s on 16 vCPUs (AMD EPYC).", "RPBE single point, with a search for lower electronic states, in the DFT code, 3 runs (120 to 128 atoms): 219 to 568 s each on 16 vCPUs (AMD EPYC, Intel Xeon).", "RPBE single point, with a search for lower electronic states, in the DFT code, 2 runs (120 to 128 atoms): 12 to 26 s each on one H200.", "PBEsol single point, with a search for lower electronic states, in the DFT code, 2 runs (120 atoms): 28 to 29 s each on one H100.", "r²SCAN single point, with a search for lower electronic states, in the DFT code, 3 runs (120 to 121 atoms): 54 to 62 s each on one H100.", "RPBE single point, with a search for lower electronic states, in the DFT code (120 atoms): 29 s on one H100."]}